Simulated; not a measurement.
{"formula": "YSbF8", "space_group": "P2_1/m", "property": "Bader charges", "method": {"name": "r²SCAN, with Bader's analysis of the density", "program": "our DFT code", "known_error": "In our tests on over 100 crystals, our DFT code's and VASP's mean charges of an element differed by 0.01 e in the median, and by about 0.3 e at most, in perchlorates, where our DFT code's match a calculation with all the electrons."}, "notes": ["Sites are numbered by element in the order of the structure's list, and are given only where an element's atoms differ by 0.05 e or more.", "A Bader charge is not an oxidation state: in a salt it's usually smaller, and in an alloy it also counts how the atoms share the space.", "Our own script averages the atoms' charges, and gives any maximum of the density on a bond between two like atoms of a non-metal or metalloid to those atoms.", "The values leave out spin–orbit coupling.", "The remaining notes are on the crystal's structure and ground state.", "The gap of a halide in r²SCAN is typically 25 to 35% too narrow, by our tests."], "values": {"mean_charges_e": {"Y": 2.43, "Sb": 3.42, "F": -0.73}, "charges_of_unlike_sites_e": {"F1": -0.67, "F2": -0.72, "F3": -0.74, "F4": -0.73, "F5": -0.78, "F6": -0.72}, "mean_basin_volumes_Å3": {"Y": 12.0, "Sb": 8.2, "F": 14.3}}, "structure": {"cell": {"a": 6.247, "b": 6.484, "c": 6.937, "beta": 105.78}, "sites": [["Y", "2e", 0.0824, 0.25, 0.4239], ["Sb", "2e", 0.698, 0.25, 0.8095], ["F", "2e", 0.459, 0.25, 0.9197], ["F", "2e", 0.4968, 0.25, 0.5494], ["F", "2e", 0.887, 0.25, 0.0783], ["F", "2e", 0.9689, 0.25, 0.733], ["F", "4f", 0.1949, 0.5294, 0.5999], ["F", "4f", 0.2749, 0.0414, 0.2087]], "relaxed_in": "r²SCAN", "starting_structure": "a guess, made by putting other elements into another crystal's structure, and relaxing or resizing it with learned potentials"}, "ground_state": {"method": "r²SCAN", "program": "our DFT code", "energy_above_hull_meV_per_atom": 0, "magnetic_order": "none"}, "run_times": {"this_property": ["Our DFT code, r²SCAN single point with Bader charges (20 atoms, 150 k-points): 11 s on 16 vCPUs (AMD EPYC)."]}}